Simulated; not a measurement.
{"property": "segregation of a dopant, solute or vacancy to a planar fault", "host": "W", "host_structure": "bcc", "fault": "top of the slip by 1/2[1 -1 1] on (1 1 0)", "guest": "Ti on a site of W", "series": ["Guests on sites of W at the top of the slip by 1/2[1 -1 1] on (1 1 0) in bcc W"], "definition": "A segregation energy is that of the cell with the guest at a site, less that with it at the reference, 10.2 Å from the fault's middle. A negative one means that the fault binds the guest. The crystal has slipped by 0.50 of the vector, where its energy is highest, so a negative one lowers the barrier to slip.", "method": "r²SCAN, with plane waves and PAW, in a fixed periodic cell of 120 sites, in which the faults lie 23 Å apart and the guest 9.0 Å from its images. The learned potential PET-MAD, which knows no charge, relaxed 15 starts, with the guest or its neighbours pushed off each site. r²SCAN relaxed every atom, from each ideal site, keeping each start's symmetry, with each atomic plane's centre held sideways. The plane waves faded out smoothly about a cutoff of 360 eV, with Gaussian smearing of 0.2 eV, and energies are taken to zero width. It was relaxed on 4×3×1 k-points, and its energy is on 7×6×2 (generalised). The DFT code's search for lower electronic states ran on each final structure, on the coarser mesh, and included magnetic ones. PBEsol and RPBE repeated the main sites as single points on r²SCAN's structures, at 330 and 330 eV. The structures were scaled by 0.995 for PBEsol and 1.009 for RPBE, which brings the pure host to that functional's own volume. There is no spin–orbit coupling, and no vibration or temperature. Neighbours are listed out to 3.35 Å, or to 1.22 times the nearest one's distance if that is more.", "known_errors": "These segregation energies haven't been checked against measurements. Wider or longer cells, or denser k-meshes, moved the energies of ten substitutional solutes in nonmagnetic elemental metals by 0.005 eV (5%) on average, and at most by 0.02. Larger cells weren't tried in compounds. A search with three times the starts and no symmetry changed one of 13 cases drawn at random, none of them an interstitial, by over 0.01 eV. That was Ni in TiN, by 0.06, which can leave its site in several directions. A metal's expansion is an estimate, corrected by the finer mesh's stress and a guessed stiffness, and can differ by 0.05 Å from its relaxed structure's.", "segregation_energy_on_the_site_nearest_the_fault's_middle_eV": {"r2SCAN": -0.024, "PBEsol": 0.054, "RPBE": 0.023}, "agreement": "The methods disagree on the sign. They span 0.078, or 232% of their mean size.", "sites": [{"height_ang": -1.22, "segregation_energy_eV": {"r2SCAN": -0.024, "PBEsol": 0.054, "RPBE": 0.023}, "r2SCAN": {"without_the_guest": {"neighbours_ang": "6 W at 2.744, 2 W at 2.796, 4 W at 3.169", "bader_charge_e": 0.0}, "neighbours_ang": "2 W at 2.756, 2 W at 2.765, 3 W at 2.780, 1 W at 2.783, 2 W at 3.160, 2 W at 3.171", "move_off_the_site_ang": 0.02, "bader_charge_e": 1.25, "segregation_on_the_coarser_mesh_eV": -0.049}}, {"height_ang": -3.46, "segregation_energy_eV": {"r2SCAN": 0.113, "PBEsol": 0.13, "RPBE": 0.119}, "r2SCAN": {"without_the_guest": {"neighbours_ang": "2 W at 2.738, 6 W at 2.744, 2 W at 3.164, 4 W at 3.169", "bader_charge_e": 0.0}, "neighbours_ang": "2 W at 2.747, 6 W at 2.755, 2 W at 3.153, 2 W at 3.159, 2 W at 3.165", "move_off_the_site_ang": 0.0, "bader_charge_e": 1.26, "segregation_on_the_coarser_mesh_eV": 0.109}}, {"height_ang": -5.69, "segregation_energy_eV": {"r2SCAN": 0.042}, "r2SCAN": {"without_the_guest": {"neighbours_ang": "2 W at 2.738, 6 W at 2.744, 4 W at 3.166, 2 W at 3.169", "bader_charge_e": 0.0}, "neighbours_ang": "2 W at 2.748, 6 W at 2.753, 3 W at 3.156, 2 W at 3.161, 1 W at 3.164", "move_off_the_site_ang": 0.0, "bader_charge_e": 1.28, "segregation_on_the_coarser_mesh_eV": 0.041}}, {"height_ang": -7.93, "segregation_energy_eV": {"r2SCAN": 0.009}, "r2SCAN": {"without_the_guest": {"neighbours_ang": "8 W at 2.745, 6 W at 3.169", "bader_charge_e": 0.0}, "neighbours_ang": "8 W at 2.753, 4 W at 3.160, 2 W at 3.163", "move_off_the_site_ang": 0.0, "bader_charge_e": 1.28, "segregation_on_the_coarser_mesh_eV": 0.003}}, {"height_ang": -10.18, "role": "the reference", "stands_at_eV": 0.0, "r2SCAN": {"without_the_guest": {"neighbours_ang": "8 W at 2.744, 6 W at 3.169", "bader_charge_e": 0.0}, "neighbours_ang": "6 W at 2.753, 2 W at 2.755, 2 W at 3.157, 4 W at 3.163", "move_off_the_site_ang": 0.0, "bader_charge_e": 1.28}}], "change_in_the_fault's_energy_for_each_percent_of_those_sites_mJ_per_m2": {"about": "It's an estimate for dilute guests spread at random, with no segregation. One part sums the energies on the 6 atomic planes of W nearest the fault, and is uncertain by about 1.2, from the reference alone. The other is from the clean fault's energies in the DFT code under biaxial strains of ±2%, as each per cent changes the lattice by −0.01%, taken as alike along all axes.", "r2SCAN": 5.7, "its_parts": {"from_the_sites": 5.9, "from_the_lattice": -0.2}}, "relaxation_volume_at_the_reference_from_the_cell's_pressure_r2SCAN_ang3": -0.5, "clean_fault_r2SCAN": {"energy_mJ_per_m2": 1942, "expansion_along_the_normal_ang": 0.18, "volume_for_each_site_ang3": 16.04}, "perfect_crystal_r2SCAN": {"space_group": "Im-3m (229)", "unstrained_cell_to_which_the_indices_refer": {"a_ang": 3.169, "b_ang": 3.169, "c_ang": 3.169, "alpha": 90.0, "beta": 90.0, "gamma": 90.0}, "bulk_modulus_at_fixed_shape_and_sites_GPa": 319}, "structures_r2SCAN": {"about": "The atoms are those nearest the guest, in Å from it, with z along the fault's normal.", "cell_ang": [[7.318, -5.175, 0.0], [1.83, 10.35, 0.0], [0.457, -1.294, 22.59]], "at_a_height_of_-1.22_ang": ["Ti 0.000 0.000 0.000", "W 2.755 -0.001 -0.006", "W -2.757 -0.006 -0.006", "W 0.913 1.297 -2.263", "W -0.915 -1.302 -2.263", "W -0.930 2.617 -0.021", "W 1.381 -0.008 2.413", "W 0.929 -2.622 -0.021", "W -1.384 0.001 2.414", "W 1.819 2.581 -0.023", "W -1.822 -2.585 -0.023", "W -1.823 1.286 -2.253", "W 1.821 -1.291 -2.253", "W 0.460 2.574 2.408", "W -0.462 -2.581 2.409", "W -2.288 2.574 2.410", "W 2.287 -2.579 2.410", "W 3.658 -2.590 -0.027", "W 3.659 1.291 -2.263", "W -0.004 3.881 -2.264", "W -3.660 -1.297 -2.263", "W 0.002 -3.886 -2.263", "W -0.001 -0.003 -4.498", "W 3.204 2.582 2.410", "W -3.205 -2.586 2.410", "W 4.128 -0.003 2.422", "W -0.458 1.291 4.658", "W 0.457 -1.297 4.659"], "at_the_reference": ["Ti 0.000 0.000 0.000", "W 0.918 1.298 -2.244", "W -0.919 -1.300 -2.245", "W -0.920 2.595 0.001", "W 2.754 -0.002 0.000", "W 0.918 1.297 2.249", "W 0.919 -2.596 0.001", "W -0.919 -1.299 2.250", "W -2.755 0.001 0.000", "W -1.824 1.289 -2.232", "W 1.824 -1.290 -2.232", "W -1.825 1.289 2.238", "W 1.824 -1.290 2.238", "W 1.826 2.582 0.001", "W -1.826 -2.583 0.001", "W -0.002 3.882 -2.236", "W 0.000 -0.001 -4.481", "W 3.661 1.292 -2.237", "W -3.662 -1.293 -2.237", "W 0.002 -3.883 -2.237", "W 3.659 -2.588 0.001", "W 3.661 1.292 2.242", "W -0.002 3.882 2.243", "W 0.000 0.000 4.484", "W 0.002 -3.883 2.242", "W -3.662 -1.293 2.242"]}, "run_times": ["r²SCAN relaxation of the perfect crystal, in the DFT code (1 atoms): 11 s on 8 vCPUs (AMD EPYC).", "r²SCAN single points of the perfect crystal, in the DFT code (10 atoms): 65 s on 8 vCPUs (AMD EPYC).", "r²SCAN relaxations and single points along a slip, in the DFT code (10 atoms): 634 s on 16 vCPUs (AMD EPYC).", "a search of a guest's sites and forms on the learned potential PET-MAD (120 atoms): 34 s on 16 vCPUs (AMD EPYC).", "r²SCAN runs of the wide cell without a guest, in the DFT code, 2 runs (120 atoms): 436 to 864 s each on 16 vCPUs (AMD EPYC, Intel Xeon).", "r²SCAN relaxation and single point of a guest at one site, in the DFT code, 5 runs (120 atoms): 1,219 to 3,300 s each on 16 vCPUs (AMD EPYC, AMD EPYC 9755, Intel Xeon).", "PBEsol search for the perfect crystal's volume, in the DFT code (1 atoms): 5 s on 8 vCPUs (AMD EPYC).", "PBEsol single points on r²SCAN's structures, in the DFT code, 3 runs (120 atoms): 834 to 2,058 s each on 16 vCPUs (Intel Xeon).", "RPBE search for the perfect crystal's volume, in the DFT code (1 atoms): 5 s on 8 vCPUs (AMD EPYC).", "RPBE single points on r²SCAN's structures, in the DFT code, 3 runs (120 atoms): 575 to 1,554 s each on 16 vCPUs (Intel Xeon)."]}